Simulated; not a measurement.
{"formula": "MgCdPdO4", "space_group": "Imma", "property": "Bader charges", "method": {"name": "r²SCAN, with Bader's analysis of the density", "program": "our DFT code", "known_error": "In our tests on over 100 crystals, our DFT code's and VASP's mean charges of an element differed by 0.01 e in the median, and by about 0.3 e at most, in perchlorates, where our DFT code's match a calculation with all the electrons."}, "notes": ["Sites are numbered by element in the order of the structure's list, and are given only where an element's atoms differ by 0.05 e or more.", "A Bader charge is not an oxidation state: in a salt it's usually smaller, and in an alloy it also counts how the atoms share the space.", "Our own script averages the atoms' charges, and gives any maximum of the density on a bond between two like atoms of a non-metal or metalloid to those atoms.", "The remaining notes are on the crystal's structure and ground state.", "The gap of an oxide of Zn, Cd, In or tetravalent Sn in r²SCAN is often half the real one."], "values": {"mean_charges_e": {"Mg": 1.75, "Cd": 1.28, "Pd": 1.47, "O": -1.13}, "charges_of_unlike_sites_e": {"O1": -1.24, "O2": -1.02}, "mean_basin_volumes_Å3": {"Mg": 4.6, "Cd": 16.8, "Pd": 11.3, "O": 12.8}}, "structure": {"cell": {"a": 6.103, "b": 6.235, "c": 8.828}, "sites": [["Mg", "4c", 0.25, 0.25, 0.25], ["Cd", "4e", 0, 0.25, 0.6446], ["Pd", "4a", 0, 0, 0], ["O", "8h", 0, 0.0341, 0.2267], ["O", "8i", 0.2129, 0.25, 0.0091]], "relaxed_in": "r²SCAN", "starting_structure": "a guess, made by putting other elements into another crystal's structure, and relaxing or resizing it with learned potentials"}, "ground_state": {"method": "r²SCAN", "program": "our DFT code", "energy_above_hull_meV_per_atom": 5, "magnetic_order": "none"}, "run_times": {"this_property": ["Our DFT code, r²SCAN single point with Bader charges (14 atoms, 6×6×6 k-mesh): 8 s on 4 vCPUs (AMD EPYC)."]}}